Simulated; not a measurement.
{"material": "P6₃/mmc Tc(0001) on Cmc2₁ Si₂N₂O(110)", "family": "metals on semiconductors and insulators", "design": {"substrate": "Si2N2O", "film": "Tc", "fit": 1}, "method": "One abrupt interface between two stoichiometric slabs in vacuum, at 0 K, with the film strained to the substrate. Indices are on the axes of each space group's standard setting. Each crystal was relaxed beforehand in r²SCAN+rVV10 in VASP. The learned potential PET-MAD ranked its faces and endings, and with D3 chose the arrangement, and but for magnetic metals and some other magnets set the film's thinning and inner displacements and each slab's far face, which DFT holds as they are. r²SCAN+rVV10 in our DFT code (PAW, 480 eV, dipole correction) relaxed up to 6 Å on each side of the interface, and the same atoms of each slab alone, for up to three pairs of endings. The values are those of the pair with the highest work of separation less the cost of its two cuts, which is the potential's less what the bare slabs gain in DFT. Band edges are those of the unstrained bulk crystals in HSE06, plus any spin–orbit shift from r²SCAN in VASP, lined up by the atoms' potentials in each slab's middle, and followed to the interface along any field there.", "check_against_measurements": {"summary": "The barriers were compared with published measurements on 249 pairs, whatever face was measured and with a pair's two barriers related by its measured gap, and were 0.45 eV off for electrons and 0.53 for holes (root mean square), with the largest misses on wide gaps. Their differences between two substrates under one metal beat predicting none, though for electrons only narrowly without the gaps of over 5 eV, but those between two metals on one substrate didn't: they were 0.44 eV off against 0.38, though 70% of those measured at 0.2 eV or more had the right sign. The works were compared with those of 62 pairs, mostly from liquid drops on ceramics or glass and then raised by 28% (the median by which the solid metals' calculated surface energies exceed their liquids' measured surface tensions), and were 0.76 J/m² too high on average, most of all on nitrides, SiC and diamond, and their differences were worse than predicting none (1.04 against 0.54 J/m²). The dipole is unchecked. Where two metals' barriers were calculated to differ by 0.65 eV or more, the measured difference was typically a third of that, so a ranking of metals is the calculation's, and may not hold in real contacts. The 25 electron barriers that were calculated at 0.6 eV or less, with 1.5 eV or more for holes, were 0.5 eV too low on average. About a fifth of the library was added after this comparison: most of its magnets, ordered alloys and semimetals, every crystal of over 24 atoms, and those with Pr, Nd or a noble gas. Eleven electron barriers with those metals, seven of them Cr's, were then 0.77 eV off, or 0.43 without Cr on BN, which was 2.2 eV too low. Three more were stopped unfinished.", "properties": {"electron barrier": {"bar": "missed, with an error in a change of substrate of 0.63 eV, against a bar of 0.40 and 1.31 for predicting no change", "least_change_taken_as_resolved": "0.65 eV"}, "hole barrier": {"bar": "missed, with an error in a change of substrate of 0.80 eV, against a bar of 0.40 and 1.71 for predicting no change", "least_change_taken_as_resolved": "0.8 eV"}}, "failed": {"a barrier's change between two metals on one substrate": "an error of 0.44 eV, against a bar of 0.40 and 0.38 for predicting no change", "work of separation": "an error in a change of 1.04 J/m², against a bar of 0.45 and 0.54 for predicting no change"}}, "known_limit": "Against measurements of liquid metals on crystals with a gap, this method's works of separation did worse than predicting no change. They are those of ideal, clean faces, and can be many times the measured ones, above all on diamond, SiC and nitrides.", "warnings": ["Nothing tests how far the two crystals would react in time, or whether this interface could be grown. Other faces, endings or oxygen contents can give very different values."], "substrate": {"formula": "Si2N2O", "space_group": "Cmc2_1", "lattice_lengths_A": [8.874, 5.489, 4.849], "face": "(110)", "cells_in_the_ending": 1, "outer_planes_before_relaxing": "SiN, O at 0.6 Å, N at 1.2 Å, Si₂ at 1.6 Å", "on_the_relaxed_bare_face": "each element's outermost atom lies at a depth of 0.0 Å for N, 0.4 Å for Si and 0.5 Å for O", "hse06_gap_eV": 6.65, "r2scan_rvv10_gap_without_spin_orbit_coupling_eV": 5.54, "spin_orbit_coupling_included": false, "bare_ionisation_energy_eV": 7.83, "bare_electron_affinity_eV": 1.18}, "film": {"formula": "Tc", "space_group": "P6_3/mmc", "lattice_lengths_A": [2.733, 2.733, 4.377], "face": "(0001)", "cells_in_the_ending": 1, "outer_planes_before_relaxing": "Tc, Tc at 2.2 Å", "note": "The lattice lengths are the unstrained crystal's, and the bare levels the strained film's.", "bare_work_function_eV": 4.85}, "fit": "4 cells of Tc(0001) on 1 of Si₂N₂O(110), with [1-100] along [001], in 25.3 Å² and 64 atoms; the film is strained by +2.4% and −4.6% in the plane and +1.1% along its normal", "values": {"electron_barrier_eV": 3.7, "hole_barrier_eV": 2.95, "work_of_separation_J_per_m2": 2.4, "shortest_distance_across_A": 2.21, "interface_dipole_eV": -0.03}, "standard_errors": {}, "definitions": {"electron_barrier_eV": "The substrate's conduction edge less the Fermi level.", "hole_barrier_eV": "The Fermi level less the substrate's valence edge.", "work_of_separation_J_per_m2": "The energy to part the interface into two relaxed slabs, with the film still strained.", "shortest_distance_across_A": "The shortest distance between an atom of the substrate and one of the film.", "interface_dipole_eV": "How far joining raises the film's levels against the substrate's, from where a common vacuum level puts them."}, "search": ["the learned potential PET-MAD, with D3's dispersion, relaxed 32 placings, and has a work of separation of 2.67 J/m² for this one", "Si₂N₂O ends, before relaxing and in one cell of its face, in SiN, O at 0.6 Å, N at 1.2 Å, Si₂ at 1.6 Å", "Tc ends, before relaxing and in one cell of its face, in Tc, Tc at 2.2 Å"], "other_endings": [], "bonding": "shortest distance across 2.21 Å (Tc–N, the film's atom first); contacts within 1.17 times their covalent radii and 0.7 Å of both atoms' shortest: Tc–N 7.9 per nm² at 2.21–2.33 Å, Tc–Si 11.9 per nm² at 2.40–2.82 Å", "structure": {"cell_A": [[4.849, 0.0, 0.0], [0.0, 5.217, 0.0], [0.0, 0.0, 43.2]], "symbols": "N Si O N Si Si N O Si N N Si O N Si Si N O Si N N Si O N Si Si N O Si N N Si O N Si Si N O Si N Tc Tc Tc Tc Tc Tc Tc Tc Tc Tc Tc Tc Tc Tc Tc Tc Tc Tc Tc Tc Tc Tc Tc Tc", "substrate_atoms": 40, "positions_from_the_learned_potential_A": [[0.73, 2.26, 6.65], [2.23, 2.62, 7.06], [2.81, 4.1, 7.17], [3.18, 1.46, 7.81], [0.03, 1.68, 8.05], [2.43, 0.01, 8.33], [0.75, 0.19, 8.61], [0.22, 2.77, 9.28], [4.85, 4.31, 9.73], [3.17, 4.71, 9.79], [0.75, 4.51, 11.27], [2.42, 4.88, 11.33], [2.68, 1.17, 11.86], [3.17, 3.77, 12.43], [4.85, 4.01, 12.74], [2.42, 2.33, 12.98], [0.75, 2.56, 13.3], [0.25, 5.16, 13.86], [4.85, 1.45, 14.39], [3.17, 1.84, 14.46], [0.75, 1.61, 15.93], [2.42, 1.99, 16.0], [2.68, 3.5, 16.53], [3.17, 0.89, 17.09], [4.85, 1.12, 17.41], [2.42, 4.66, 17.65], [0.75, 4.89, 17.96], [0.25, 2.27, 18.52], [4.85, 3.78, 19.05], [3.17, 4.16, 19.12], [0.75, 3.94, 20.59], [2.43, 4.31, 20.67], [2.7, 0.6, 21.21], [3.17, 3.21, 21.77], [0.0, 3.41, 22.04], [2.42, 1.75, 22.33], [0.74, 1.95, 22.55], [0.35, 4.55, 23.18], [4.84, 0.88, 23.7], [3.18, 1.32, 23.8], [4.68, 2.83, 36.55], [0.72, 4.14, 34.42], [4.7, 2.83, 32.2], [0.71, 4.15, 30.03], [4.64, 2.89, 27.79], [0.69, 4.2, 25.58], [4.68, 0.22, 36.55], [0.72, 1.53, 34.42], [4.7, 0.22, 32.2], [0.71, 1.54, 29.99], [4.72, 0.23, 27.76], [0.83, 1.66, 25.8], [2.26, 4.14, 36.55], [3.14, 0.23, 34.42], [2.28, 4.14, 32.2], [3.14, 0.2, 30.01], [2.22, 4.1, 27.77], [3.14, 0.17, 25.66], [2.26, 1.53, 36.55], [3.14, 2.84, 34.42], [2.28, 1.53, 32.2], [3.14, 2.83, 30.04], [2.37, 1.5, 27.85], [3.2, 2.8, 25.55]], "relaxed_positions_A": [[0.73, 2.26, 6.65], [2.23, 2.62, 7.06], [2.81, 4.1, 7.17], [3.18, 1.46, 7.81], [0.03, 1.68, 8.05], [2.43, 0.01, 8.33], [0.75, 0.19, 8.61], [0.22, 2.77, 9.28], [4.85, 4.31, 9.73], [3.17, 4.71, 9.79], [0.75, 4.51, 11.27], [2.42, 4.88, 11.33], [2.68, 1.17, 11.86], [3.17, 3.77, 12.43], [4.85, 4.01, 12.74], [2.42, 2.33, 12.98], [0.75, 2.56, 13.3], [0.25, 5.16, 13.86], [4.85, 1.45, 14.39], [3.17, 1.84, 14.46], [0.75, 1.61, 15.93], [2.42, 1.99, 16.0], [2.68, 3.5, 16.53], [3.17, 0.89, 17.09], [4.85, 1.12, 17.41], [2.42, 4.66, 17.65], [0.75, 4.89, 17.96], [0.25, 2.27, 18.52], [4.85, 3.78, 19.06], [3.17, 4.17, 19.13], [0.75, 3.94, 20.6], [2.43, 4.31, 20.68], [2.72, 0.58, 21.24], [3.17, 3.19, 21.77], [0.0, 3.4, 22.05], [2.43, 1.74, 22.34], [0.73, 1.93, 22.55], [0.32, 4.53, 23.2], [4.84, 0.87, 23.72], [3.18, 1.33, 23.83], [4.67, 2.83, 36.59], [0.71, 4.14, 34.46], [4.69, 2.83, 32.24], [0.74, 4.15, 30.09], [4.63, 2.87, 27.82], [0.66, 4.17, 25.67], [4.67, 0.22, 36.59], [0.71, 1.53, 34.46], [4.69, 0.22, 32.24], [0.74, 1.53, 30.08], [4.7, 0.22, 27.82], [0.77, 1.62, 25.86], [2.24, 4.13, 36.59], [3.13, 0.23, 34.46], [2.26, 4.14, 32.24], [3.16, 0.22, 30.09], [2.24, 4.13, 27.79], [3.08, 0.22, 25.74], [2.24, 1.53, 36.59], [3.13, 2.83, 34.46], [2.26, 1.53, 32.24], [3.16, 2.84, 30.12], [2.32, 1.54, 27.85], [3.16, 2.82, 25.62]], "largest_force_eV_per_A": 0.018}, "run_times": ["structure search with the learned potential PET-MAD and D3 (64 atoms): 186 s on 16 vCPUs (AMD EPYC).", "r²SCAN+rVV10 potentials and edges of a bulk crystal in our DFT code (10 atoms): 12 s on 16 vCPUs (AMD EPYC).", "HSE06 band edges of a bulk crystal in our DFT code (10 atoms): 7 s on 16 vCPUs (AMD EPYC).", "r²SCAN+rVV10 relaxation of a slab in our DFT code, 3 runs (24 to 64 atoms): 40 to 236 s each on 16 vCPUs (AMD EPYC).", "r²SCAN+rVV10 single point of a slab in our DFT code, 3 runs (24 to 64 atoms): 15 to 87 s each on 16 vCPUs (AMD EPYC)."]}